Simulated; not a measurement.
{"formula": "Sc5Sb2As", "space_group": "Pnma", "property": "magnetic ground state among collinear orders", "method": {"name": "r²SCAN", "program": "dft", "known_error": "On metals with no moment on V to Ni or in an f shell in our tests, it told rightly whether a magnet has a net moment or is an antiferromagnet in 4 of 7, gave moments to 7 of 18 that have no magnetic order, and made weak magnets' moments several times too large. Its competing phases and elements may have used any of our builds. Put on one zero, their energies agreed within 0.13 meV per atom in nine of ten, but about one magnetic run in fifty ended in another state."}, "notes": ["The moments are spins alone, and a site's is that within a sphere whose radius is about 0.4 of its atom's shortest bond.", "A label such as Sc1 counts that element's sites, in the structure's order.", "The values with spin–orbit coupling rest on a further run, with no atom moved and the spins started along c. All the others leave it out."], "caution": "Some of these results are doubtful; see the notes after them.", "structure": {"cell": {"a": 11.14, "b": 8.492, "c": 7.456}, "sites": [["Sc", "4c", 0.0028, 0.25, 0.0344], ["Sc", "4c", 0.2136, 0.25, 0.3412], ["Sc", "4c", 0.2908, 0.25, 0.8602], ["Sc", "8d", 0.064, 0.0554, 0.6869], ["Sb", "8d", 0.1732, 0.5107, 0.0707], ["As", "4c", 0.4789, 0.25, 0.0843]], "relaxed_in": "r²SCAN", "starting_structure": "a guess, made by putting other elements into another crystal's structure, and relaxing or resizing it with learned potentials"}, "values": {"magnetic_order": "ferromagnetic", "kind_of_order_is_decided_in_this_method": false, "net_moment_μB_per_formula_unit": 0.63, "magnetisation_T": 0.042, "site_moments_μB": {"Sc1": 0.12, "Sc2": 0.1, "Sc4": 0.08}, "spin_polarisation_at_fermi_level_percent": -1, "with_spin_orbit": {"net_spin_moment_μB_per_formula_unit": 0.54}, "without_it_on_the_same_k_points": {"net_spin_moment_μB_per_formula_unit": 0.53}, "list_of_orders": [{"order": "parallel spins", "energy_meV_per_magnetic_atom": 0}, {"order": "no moments", "energy_meV_per_magnetic_atom": 0.2}]}, "ground_state": {"method": "r²SCAN", "program": "dft", "energy_above_hull_meV_per_atom": 0}, "notes_on_the_results": {"notes": ["By their coarse meshes of k-points, the list's energies can be several meV off.", "The polarisation is averaged over about 0.1 eV, and is negative since it favours the minority spin.", "The magnetic order is undecided, since the lowest states are too close to rank with confidence. One of them has no moments, and the values are for another. DFT often gives a metal weak moments that the real one lacks, so this one's may not be real.", "This is the lowest state found from 12 collinear starts. The list's distances and energies, per magnetic atom, are from rougher runs with fewer k-points, on the structure relaxed from parallel spins. With the full k-points, and relaxed only where that promised a gain, the best other state lies 0.4 meV per magnetic atom higher. The atoms that count as magnetic here are 4/5 of the Sc."]}}